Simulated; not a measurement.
{"property": "energy of slip along a plane", "host": "Cu3Ge", "host_structure": "D0a", "slip": "slip by [0 0 1] on (0 1 0)", "series": ["The slip by [0 0 1] on (0 1 0) in D0a crystals", "Slip in D0a Cu3Ge"], "definition": "It's the generalised stacking-fault energy: the excess over the perfect crystal, for each unit of area, as the crystal above a plane slips on that below. Its highest value is the unstable fault energy, and isn't a dislocation's Peierls barrier. On the straight path the atoms and the cell relax only along the normal. On the free path they also relax sideways, at right angles to the vector. No atom relaxes along the vector, and the plane keeps its smallest cell, so a lower route may exist. This slip was chosen for its wide gap and short vector, and needn't be one that the crystal uses. Where the plane has unlike gaps between its layers of atoms, the curve is for one of them, which the structure shows.", "method": "r²SCAN, with plane waves and PAW, in a leaning periodic cell of 40 atoms with no vacuum, and one slip plane in its 21 Å. The learned potential PET-MAD mapped 187 shifts, up to 1.6 Å to either side of the straight path. Its lowest route gave the free path's starts. The plane waves faded out smoothly about a cutoff of 450 eV, with Gaussian smearing of 0.2 eV, and energies are taken to zero width. It was relaxed on 7×6×2 k-points, and its energy is on 12×11×2. The DFT code's search for lower electronic states ran on each final structure, on the coarser mesh, and included magnetic ones. PBEsol, RPBE and LDA repeated the highest points as single points on r²SCAN's structures, at 360, 360 and 360 eV. The structures were scaled by 0.996 for PBEsol, 1.026 for RPBE and 0.985 for LDA, which brings the pure host to that functional's own volume. There is no spin–orbit coupling, and no vibration or temperature. Neighbours are listed out to 3.12 Å, or to 1.22 times the nearest one's distance if that is more.", "known_errors": "The energy of slip hasn't been checked against measurements. Cells half as long again moved six curves' tops by 0.3% on average. A search on a wider grid, with about four times the points, found no lower unbroken path for any of 20 curves drawn at random.", "geometry_r2SCAN": {"vector_in_the_printed_cells_ang": [4.53, 0.0, 0.0], "its_length_ang": 4.53, "gap_between_the_atomic_planes_ang": 2.085}, "straight_path": {"highest_energy_mJ_per_m2": {"r2SCAN": 934, "PBEsol": 941, "RPBE": 736, "LDA": 977}, "agreement": "The methods agree on the sign. They span 241, or 27% of their mean size.", "its_share_of_the_vector": 0.34, "steepest_slope_r2SCAN_GPa": 10.15, "curve_r2SCAN": {"share_of_the_vector": [0.062, 0.125, 0.188, 0.25, 0.312, 0.34, 0.375, 0.438, 0.5, 0.562, 0.625, 0.688, 0.75, 0.812, 0.875, 0.938], "energy_mJ_per_m2": [107, 370, 639, 831, 925, 934, 918, 817, 635, 388, 181, 136, 212, 262, 198, 73.3], "restoring_stress_GPa": [7.3, 10.13, 8.39, 5.12, 1.52, -0.07, -1.98, -5.03, -7.79, -8.79, -4.82, 1.33, 2.97, -0.19, -3.79, -4.31], "expansion_along_the_normal_ang": [0.04, 0.14, 0.25, 0.34, 0.38, 0.38, 0.38, 0.32, 0.24, 0.13, 0.05, 0.04, 0.07, 0.09, 0.07, 0.03], "shortest_distance_across_the_plane_ang": ["Cu–Cu 2.45", "Ge–Cu 2.41", "Cu–Ge 2.42", "Cu–Ge 2.44", "Cu–Ge 2.46", "Cu–Ge 2.46", "Cu–Ge 2.46", "Cu–Cu 2.45", "Cu–Cu 2.43", "Cu–Cu 2.43", "Cu–Cu 2.49", "Cu–Ge 2.56", "Ge–Cu 2.52", "Ge–Cu 2.51", "Ge–Cu 2.50", "Cu–Ge 2.51"]}, "at_the_highest_point_r2SCAN": {"on_the_coarser_mesh_mJ_per_m2": 953, "nearest_inequivalent_atoms": [{"element": "Cu", "height_ang": -3.3, "neighbours_ang": "1 Ge at 2.548, 1 Cu at 2.555, 1 Cu at 2.564, 1 Ge at 2.567, 1 Ge at 2.574, 1 Cu at 2.586, 2 Cu at 2.601, 1 Cu at 2.609, 1 Cu at 2.615, 1 Cu at 2.632, 1 Ge at 2.666", "bader_charge_e": 0.03}, {"element": "Ge", "height_ang": -3.3, "neighbours_ang": "2 Cu at 2.560, 4 Cu at 2.572, 1 Cu at 2.592, 1 Cu at 2.604, 2 Cu at 2.618, 2 Cu at 2.666", "bader_charge_e": -0.09}, {"element": "Ge", "height_ang": -1.23, "neighbours_ang": "1 Cu at 2.463, 2 Cu at 2.548, 2 Cu at 2.574, 1 Cu at 2.591, 2 Cu at 2.618, 2 Cu at 2.666", "bader_charge_e": -0.12}, {"element": "Cu", "height_ang": -1.22, "neighbours_ang": "1 Cu at 2.468, 1 Cu at 2.555, 1 Ge at 2.560, 1 Ge at 2.574, 2 Cu at 2.601, 1 Cu at 2.609, 1 Cu at 2.615, 1 Cu at 2.632, 1 Ge at 2.666", "bader_charge_e": 0.03}, {"element": "Cu", "height_ang": -1.19, "neighbours_ang": "1 Ge at 2.463, 2 Cu at 2.600, 1 Ge at 2.604, 2 Cu at 2.609, 2 Cu at 2.615, 2 Ge at 2.618", "bader_charge_e": 0.04}, {"element": "Ge", "height_ang": 1.27, "neighbours_ang": "1 Cu at 2.463, 2 Cu at 2.548, 2 Cu at 2.574, 1 Cu at 2.591, 2 Cu at 2.618, 2 Cu at 2.666", "bader_charge_e": -0.12}], "cell_ang": [[4.53, 0.0, 0.0], [0.0, 5.235, 0.0], [1.54, 0.0, 21.235]], "atoms_ang": ["Cu 1.521 0.000 0.967", "Cu 3.790 1.301 0.971", "Cu 3.790 3.933 0.971", "Ge 1.471 2.617 0.976", "Cu 3.009 2.617 3.061", "Cu 0.740 1.316 3.054", "Cu 0.740 3.919 3.054", "Ge 3.059 0.000 3.057", "Cu 1.521 0.000 5.126", "Cu 3.790 1.301 5.146", "Cu 3.790 3.933 5.146", "Ge 1.471 2.617 5.147", "Cu 3.009 2.617 7.249", "Cu 0.740 1.316 7.228", "Cu 0.740 3.919 7.228", "Ge 3.059 0.000 7.212", "Cu 3.061 0.000 9.674", "Cu 0.800 1.301 9.695", "Cu 0.800 3.933 9.695", "Ge 3.011 2.617 9.712", "Cu 4.549 2.617 11.797", "Cu 2.281 1.316 11.777", "Cu 2.281 3.919 11.777", "Ge 4.599 0.000 11.776", "Cu 3.061 0.000 13.862", "Cu 5.330 1.301 13.869", "Cu 5.330 3.933 13.869", "Ge 3.011 2.617 13.866", "Cu 4.549 2.617 15.956", "Cu 2.281 1.316 15.952", "Cu 2.281 3.919 15.952", "Ge 4.599 0.000 15.947", "Cu 3.061 0.000 18.038", "Cu 5.330 1.301 18.037", "Cu 5.330 3.933 18.037", "Ge 3.011 2.617 18.035", "Cu 4.549 2.617 20.120", "Cu 2.281 1.316 20.121", "Cu 2.281 3.919 20.121", "Ge 4.599 0.000 20.123"]}}, "free_path": "It leapt 1.1 Å sideways between two points, past a ridge that wasn't calculated, so it gives no barrier.", "perfect_crystal_r2SCAN": {"space_group": "Pmmn (59)", "unstrained_cell_to_which_the_indices_refer": {"a_ang": 5.235, "b_ang": 4.17, "c_ang": 4.53, "alpha": 90.0, "beta": 90.0, "gamma": 90.0}, "bulk_modulus_at_fixed_shape_and_sites_GPa": 144, "atoms": [{"element": "Cu", "neighbours_ang": "4 Cu at 2.586, 2 Ge at 2.591, 2 Cu at 2.609, 2 Cu at 2.615, 2 Ge at 2.618", "bader_charge_e": 0.04}, {"element": "Cu", "neighbours_ang": "2 Cu at 2.557, 2 Ge at 2.564, 1 Ge at 2.574, 2 Cu at 2.586, 1 Cu at 2.602, 1 Cu at 2.609, 1 Cu at 2.615, 1 Cu at 2.632, 1 Ge at 2.666", "bader_charge_e": 0.03}, {"element": "Ge", "neighbours_ang": "4 Cu at 2.564, 2 Cu at 2.574, 2 Cu at 2.591, 2 Cu at 2.618, 2 Cu at 2.666", "bader_charge_e": -0.11}]}, "run_times": ["r²SCAN relaxation of the perfect crystal, in the DFT code (8 atoms): 135 s on 8 vCPUs (AMD EPYC).", "a search of paths of slip on the learned potential PET-MAD (24 atoms): 42 s on 16 vCPUs (Intel Xeon).", "r²SCAN single points of the perfect crystal, in the DFT code (40 atoms): 294 s on 8 vCPUs (AMD EPYC).", "r²SCAN relaxations and single points along a slip, in the DFT code, 32 runs (40 atoms): 230 to 1,653 s each on 16 vCPUs (AMD EPYC, Intel Xeon).", "PBEsol search for the perfect crystal's volume, in the DFT code (8 atoms): 39 s on 8 vCPUs (AMD EPYC).", "PBEsol single points on r²SCAN's structures, in the DFT code (40 atoms): 199 s on 16 vCPUs (AMD EPYC).", "RPBE search for the perfect crystal's volume, in the DFT code (8 atoms): 53 s on 8 vCPUs (AMD EPYC).", "RPBE single points on r²SCAN's structures, in the DFT code (40 atoms): 625 s on 16 vCPUs (Intel Xeon).", "LDA search for the perfect crystal's volume, in the DFT code (8 atoms): 39 s on 8 vCPUs (AMD EPYC).", "LDA single points on r²SCAN's structures, in the DFT code (40 atoms): 377 s on 16 vCPUs (AMD EPYC)."]}